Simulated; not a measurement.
{"formula": "Gd4Zr3O12", "space_group": "P-1", "property": "phonon spectrum", "method": {"name": "harmonic phonons by finite displacements in r²SCAN", "program": "The DFT code for the forces and phonopy 4.13 for the interpolation, with our own scripts for the force constants and sums", "known_error": "In our tests of r²SCAN on magnetic insulators, mostly with a U, the highest optical frequency at Γ, without any longitudinal shift, was typically 1% from the measured one and at worst 35% (17 crystals), and the entropy, which lacks the spins' part, up to 22% too low (4)."}, "notes": ["The force constants are from frozen waves at 8 distinct wavevectors, on a superlattice that is at least 12 Å across.", "The LO–TO splitting is from Born charges and ε∞ found by perturbation theory with PBEsol, on the crystal as relaxed in PBEsol, so the longitudinal modes and the highest frequency are less sure than the rest.", "The sums over the modes are given whether or not the crystal survives to each temperature, and leave out anharmonicity, thermal expansion and the spins' part.", "An instability between the calculated wavevectors could be missed, as could a weak one to a uniform strain.", "The Debye temperature is that of a Debye spectrum with the same mean frequency, and can lie far from the usual one, which rests on the sound waves.", "The dispersion's lines are in the reciprocal axes of the conventional cell, and run from Γ up to the wave that doubles the primitive cell. A point with * is interpolated, which is least sure for the lowest branches, and can make a real mode imaginary. At ζ = 0 the longitudinal modes have their shift for that direction.", "Wavevectors q are in the reciprocal axes of the conventional cell.", "The remaining notes are on the crystal's structure and ground state.", "The gap in r²SCAN is typically 20 to 30% too narrow, by our tests.", "r²SCAN can choose the wrong magnetic order, or give one to a crystal that really has none."], "caution": "The crystal's structure or ground state is in some doubt; see the notes after the results.", "values": {"has_imaginary_modes": false, "highest_frequency_cm-1": 728, "optical_frequencies_at_gamma_cm-1": [102, 102, 112, 119, 123, 127, 131, 136, 154, 169, 170, 179, 183, 193, 205, 217, 231, 244, 263, 264, 277, 287, 287, 297, 314, 315, 325, 336, 340, 341, 352, 365, 376, 379, 384, 386, 405, 409, 411, 426, 448, 469, 473, 480, 495, 511, 512, 541, 555, 563, 608, 654, 660, 708], "frequencies_at_zone_boundary_cm-1": {"q = (1/2, 0, 1/2)": [67, 86, 89, 92, 104, 110, 113, 123, 126, 128, 130, 145, 146, 163, 172, 192, 203, 206, 218, 233, 248, 264, 265, 274, 285, 288, 298, 301, 317, 329, 330, 340, 353, 355, 367, 372, 385, 390, 402, 412, 419, 427, 440, 463, 475, 493, 495, 512, 519, 529, 541, 568, 594, 645, 648, 682, 707], "q = (0, 0, 1/2)": [68, 76, 77, 85, 100, 102, 115, 120, 120, 129, 140, 146, 147, 169, 176, 192, 200, 211, 221, 234, 240, 256, 261, 272, 281, 298, 303, 306, 319, 322, 334, 341, 351, 365, 368, 371, 385, 401, 405, 420, 422, 428, 451, 463, 474, 480, 488, 507, 514, 530, 541, 557, 618, 637, 645, 671, 708], "q = (0, 1/2, 0)": [70, 82, 86, 89, 93, 103, 110, 130, 134, 137, 139, 147, 150, 168, 176, 187, 203, 212, 217, 223, 226, 252, 272, 291, 295, 298, 309, 311, 317, 327, 328, 339, 339, 347, 365, 369, 382, 399, 400, 413, 413, 438, 444, 470, 473, 475, 488, 499, 519, 539, 574, 585, 585, 604, 645, 681, 728], "q = (1/2, 1/2, 1/2)": [75, 91, 95, 102, 111, 112, 116, 117, 119, 124, 137, 142, 146, 166, 183, 191, 201, 216, 223, 228, 235, 238, 264, 267, 284, 289, 302, 305, 305, 316, 318, 336, 343, 357, 363, 371, 386, 396, 396, 410, 418, 426, 461, 463, 468, 479, 506, 513, 518, 533, 555, 573, 611, 624, 666, 668, 712], "q = (1/2, 0, 0)": [78, 81, 85, 87, 98, 102, 103, 119, 130, 136, 138, 140, 161, 164, 173, 177, 200, 210, 217, 243, 249, 261, 265, 273, 286, 295, 298, 305, 305, 330, 331, 339, 340, 354, 365, 376, 383, 386, 400, 410, 427, 436, 454, 469, 476, 479, 487, 502, 514, 534, 551, 589, 592, 637, 659, 671, 705], "q = (0, 1/2, 1/2)": [81, 88, 92, 92, 102, 109, 110, 118, 128, 139, 146, 148, 154, 168, 179, 188, 195, 200, 229, 231, 235, 251, 270, 277, 287, 298, 302, 307, 314, 320, 322, 330, 342, 352, 369, 376, 378, 390, 391, 403, 436, 439, 451, 456, 472, 476, 501, 516, 518, 533, 561, 568, 596, 620, 658, 671, 715], "q = (1/2, 1/2, 0)": [81, 86, 93, 98, 103, 109, 112, 114, 129, 136, 141, 145, 147, 168, 171, 193, 195, 215, 219, 228, 234, 244, 259, 264, 292, 294, 309, 312, 320, 327, 330, 332, 341, 343, 361, 364, 375, 395, 403, 414, 421, 435, 449, 466, 468, 480, 492, 499, 523, 546, 576, 589, 590, 602, 655, 681, 717]}, "dispersion_cm-1": {"(ζ, 0, 0)": {"ζ = 0": [0, 0, 0, 102, 102, 112, 119, 123, 127, 131, 136, 154, 169, 171, 179, 186, 196, 214, 217, 233, 244, 264, 269, 277, 287, 290, 297, 315, 317, 335, 339, 340, 345, 352, 376, 379, 379, 387, 405, 409, 411, 426, 448, 469, 471, 480, 483, 511, 512, 541, 551, 563, 608, 629, 658, 660, 708], "ζ = 1/4*": [44, 46, 79, 99, 102, 107, 109, 117, 123, 130, 137, 146, 166, 169, 175, 186, 198, 214, 217, 238, 244, 260, 266, 281, 288, 290, 298, 305, 314, 330, 331, 340, 349, 354, 373, 375, 385, 389, 395, 404, 428, 434, 447, 461, 474, 482, 491, 500, 514, 537, 553, 573, 602, 634, 657, 667, 707], "ζ = 1/2": [78, 81, 85, 87, 98, 102, 103, 119, 130, 136, 138, 140, 161, 164, 173, 177, 200, 210, 217, 243, 249, 261, 265, 273, 286, 295, 298, 305, 305, 330, 331, 339, 340, 354, 365, 376, 383, 386, 400, 410, 427, 436, 454, 469, 476, 479, 487, 502, 514, 534, 551, 589, 592, 637, 659, 671, 705]}, "(0, ζ, 0)": {"ζ = 0": [0, 0, 0, 102, 103, 112, 119, 124, 127, 131, 136, 154, 170, 171, 179, 184, 193, 205, 217, 233, 244, 264, 277, 280, 287, 297, 311, 315, 319, 329, 340, 340, 352, 357, 376, 379, 384, 387, 390, 405, 409, 426, 448, 469, 473, 477, 480, 510, 512, 541, 555, 563, 602, 608, 660, 688, 708], "ζ = 1/4*": [44, 48, 82, 91, 100, 111, 114, 120, 125, 133, 143, 148, 161, 169, 174, 183, 199, 206, 221, 226, 247, 259, 270, 278, 294, 296, 306, 316, 320, 330, 335, 338, 343, 354, 364, 372, 384, 393, 400, 407, 419, 430, 443, 468, 471, 483, 488, 497, 518, 537, 564, 573, 597, 606, 653, 682, 721], "ζ = 1/2": [70, 82, 86, 89, 93, 103, 110, 130, 134, 137, 139, 147, 150, 168, 176, 187, 203, 212, 217, 223, 226, 252, 272, 291, 295, 298, 309, 311, 317, 327, 328, 339, 339, 347, 365, 369, 382, 399, 400, 413, 413, 438, 444, 470, 473, 475, 488, 499, 519, 539, 574, 585, 585, 604, 645, 681, 728]}, "(0, 0, ζ)": {"ζ = 0": [0, 0, 0, 102, 102, 112, 119, 124, 128, 131, 139, 154, 170, 171, 179, 184, 199, 206, 217, 234, 244, 264, 270, 277, 287, 287, 297, 315, 323, 336, 337, 340, 352, 365, 373, 379, 384, 387, 405, 409, 411, 426, 448, 467, 469, 480, 495, 511, 512, 525, 541, 558, 608, 631, 657, 660, 708], "ζ = 1/4*": [41, 43, 69, 89, 105, 109, 118, 119, 120, 130, 136, 154, 160, 170, 177, 189, 196, 208, 224, 228, 243, 263, 264, 279, 282, 291, 297, 314, 319, 328, 336, 344, 356, 360, 370, 376, 381, 396, 404, 415, 418, 429, 447, 465, 471, 482, 492, 511, 513, 525, 541, 558, 612, 635, 650, 666, 708], "ζ = 1/2": [68, 76, 77, 85, 100, 102, 115, 120, 120, 129, 140, 146, 147, 169, 176, 192, 200, 211, 221, 234, 240, 256, 261, 272, 281, 298, 303, 306, 319, 322, 334, 341, 351, 365, 368, 371, 385, 401, 405, 420, 422, 428, 451, 463, 474, 480, 488, 507, 514, 530, 541, 557, 618, 637, 645, 671, 708]}}, "density_of_states": {"bin_width_cm-1": 40, "percent_of_modes": [0, 3, 11, 9, 7, 6, 6, 9, 9, 8, 6, 6, 6, 4, 3, 2, 3, 2, 0]}, "mean_frequency_cm-1": 326, "mean_frequency_by_element_cm-1": {"Gd": 142, "Zr": 224, "O": 413}, "debye_temperature_of_the_mean_frequency_K": 625, "widest_gap_cm-1": 16, "branch_groups": [{"branches": 56, "range_cm-1": [0, 689], "kinetic_energy_percent": {"O": 63, "Gd": 21, "Zr": 16}}, {"branches": 1, "range_cm-1": [705, 728], "kinetic_energy_percent": {"O": 98}}], "zero_point_energy_meV_per_atom": 60.6, "vibrational_free_energy_meV_per_atom": {"50 K": 60, "100 K": 59, "200 K": 49, "298 K": 32, "600 K": -59, "1000 K": -236}, "vibrational_entropy_J_per_K_mol_atoms": {"50 K": 1.3, "100 K": 5.1, "200 K": 13.5, "298 K": 20.7, "600 K": 36.1, "1000 K": 48.3}, "isochoric_heat_capacity_J_per_K_mol_atoms": {"50 K": 3.1, "100 K": 8.3, "200 K": 16.1, "298 K": 19.9, "600 K": 23.4, "1000 K": 24.4}, "isochoric_specific_heat_at_298_K_J_per_g_K": 0.345, "mean_on_site_force_constant_N_per_m": {"Gd": 234, "Zr": 337, "O": 179}, "rms_displacement_along_one_axis_at_298_K_Å": {"Gd": 0.063, "Zr": 0.061, "O": 0.078}, "rms_displacement_along_one_axis_at_0_K_Å": {"Gd": 0.03, "Zr": 0.033, "O": 0.055}, "rms_displacement_by_axis_at_298_K_Å": {"Gd": {"a": 0.065, "b": 0.06, "c": 0.064}, "Zr": {"a": 0.058, "b": 0.059, "c": 0.066}, "O": {"a": 0.075, "b": 0.076, "c": 0.083}}}, "structure": {"cell": {"a": 6.37, "b": 6.435, "c": 6.637, "alpha": 99.89, "beta": 98.14, "gamma": 99.84}, "sites": [["Gd", "2i", 0.3005, 0.1345, 0.6091], ["Gd", "2i", 0.3849, 0.6997, 0.8665], ["Zr", "1a", 0, 0, 0], ["Zr", "2i", 0.1525, 0.601, 0.3321], ["O", "2i", 0.0153, 0.6805, 0.8766], ["O", "2i", 0.0785, 0.9069, 0.2991], ["O", "2i", 0.1688, 0.4316, 0.5743], ["O", "2i", 0.312, 0.0637, 0.9406], ["O", "2i", 0.4077, 0.8094, 0.5629], ["O", "2i", 0.4126, 0.5841, 0.1814]], "relaxed_in": "r²SCAN", "starting_structure": "a guess, made by putting other elements into another crystal's structure, and relaxing or resizing it with learned potentials"}, "ground_state": {"method": "r²SCAN", "program": "dft", "energy_above_hull_meV_per_atom": 0, "magnetic_order": "antiferromagnetic", "kind_of_order_is_decided_in_this_method": false}, "notes_on_the_results": {"notes": ["The optical frequencies at Γ are without the shift of the longitudinal modes, which takes none above the highest.", "The zone's boundary is listed only where a wave doubles the cell. The softest mode there has 55% of its kinetic energy on Gd, 24% on Zr and 20% on O. O moves furthest.", "The forces are those of its calculated antiferromagnetic order at 0 K.", "The remaining notes are on the crystal's structure and ground state.", "Learned potentials relaxed some other structures of this formula and put them higher, and DFT didn't calculate them, so one may still be lower.", "The magnetic order is undecided, since the lowest states are too close to rank with confidence."]}, "run_times": {"this_property": ["r²SCAN single point, 271 runs (spin-polarised): from 38 s (38 atoms, 32 k-points) to 3.4 min (76 atoms, 16 k-points) on 16 vCPUs, summing to 8.0 h.", "PBEsol single point, 2 runs (38 atoms, spin-polarised): 17 s (24 k-points) and 35 s (96 k-points) on 16 vCPUs (AMD EPYC).", "PBEsol relaxation (38 atoms, 24 k-points, spin-polarised, 6 steps): 66 s on 16 vCPUs (Intel Xeon).", "PBEsol single point with band energies, 2 runs (38 atoms, 96 k-points, spin-polarised): 81 s (bands at 108 k-points) and 2.6 min (bands at 53 k-points) on 16 vCPUs.", "PBEsol DFPT permittivity and Born charges with their ground state (38 atoms, 24 k-points, 32-point k-mesh for the field's response in a reduced basis, spin-polarised): 8.8 min on 16 vCPUs (AMD EPYC).", "phonopy, phonon spectrum and thermal properties from given force constants (19 atoms): 8 s on 4 vCPUs (AMD EPYC).", "phonopy, phonon density of states from given force constants (19 atoms): 4 s on 4 vCPUs (AMD EPYC).", "phonopy, phonon dispersion from given force constants (19 atoms): 1 s on 4 vCPUs (AMD EPYC).", "Together these used 132 vCPU-hours."]}}